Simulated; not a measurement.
{"property": "how strain changes a point defect's energies", "host": "silicon", "formula": "Si", "defect": "Te on a site of Si paired with an interstitial C", "symbol": "Te_Si–C_i", "method": "Plane-wave PAW DFT, in a supercell of 256 sites with one k-point away from Γ, Gaussian smearing of 0.01 eV and no symmetry, at 0 K and without vibrations, dispersion or spin–orbit coupling. Each charge starts from its own lowest site, structure and spin, which a search of many sites, rebonded shapes and random moves had found in r²SCAN and HSE06, without strain and with an older build. Other low shapes or spins were tried again here, and any that came lower was taken. HSE06 relaxed the atoms to 0.005 eV/Å without strain, and to 0.01 at each strain of the series. DD-r²SCAN and r²SCAN each moved the atoms again, without strain. Each method has its own lattice and elastic constants, and its cutoff's middle is 390 eV in HSE06, 450 eV in DD-r²SCAN and 450 eV in r²SCAN. DD-r²SCAN is a dielectric-dependent global hybrid on r²SCAN, whose 8.5% of exact exchange is the inverse of r²SCAN's optical permittivity. G₀W₀ gives only the slope of the host's gap, on r²SCAN's orbitals and lattice and among 6×6×6 k-points, and warned that its gap or screening isn't converged. Each relaxed cell was searched for lower electronic states. A strained one starts from the unstrained structure and magnetic order, so another form may come lower under strain. Dipoles come from the stress less the perfect supercell's, averaged over the defect's own symmetry. Charged formation energies have Kumagai and Oba's correction, with r²SCAN's static permittivity and its slope in the strain. Their dipoles take the band edge's own slope, in place of the program's estimated offset.", "known_error": "Against measurements, and as a share of their mean size, HSE06 missed the volumes of 12 dopants in Si, Ge, GaAs and diamond by 20% on average, the pressure shifts of 16 levels in Si, Ge, GaAs and InP by 19%, and the traceless dipoles of 6 defects in Si and diamond by 26%, with every clear sign right. Most of those levels' shifts are largely the band's own. No other host was checked, and so no oxide or nitride.", "definitions": "Strain and stress are positive in tension. The conventional cell's a lies along x and its b in the plane of x and y, and tensors are listed as xx, yy, zz, yz, xz and xy. The elastic dipole is minus the formation energy's slope in the strain, with the atoms' chemical potentials fixed. The relaxation volume is that energy's slope in the pressure, where 1 Å³ is 6.24 meV/GPa. It's the crystal's change of volume at a fixed number of sites. An atom's listed neighbours are only its nearest, and may leave out bonds that are over about a tenth longer. A charged defect's values depend on where its electrons go, and have the Fermi level tied to the valence band's top unless they name the conduction band. Where a strain splits either edge, dipoles and slopes take its mean, while the series takes the highest valence state and the lowest conduction one. Under biaxial strain the crystal is a film on the named plane with a free face, and under uniaxial stress a bar along the named direction with free sides, both by linear elasticity. Slopes are for the printed orientation under each equivalent plane or direction. The series takes at each sign the one that lowers the energy most, as if the defect could turn.", "notes": ["By the search it can also take the charge 0 and +1, at which it wasn't strained."], "host_crystal": {"space_group": "Fd-3m", "a_b_c_Å": {"HSE06": [5.439, 5.439, 5.439], "DD-r²SCAN": [5.438, 5.438, 5.438], "r²SCAN": [5.444, 5.444, 5.444]}, "volume_per_atom_Å3": {"HSE06": 20.11, "DD-r²SCAN": 20.1, "r²SCAN": 20.17}, "bulk_modulus_GPa": {"HSE06": 98, "DD-r²SCAN": 99, "r²SCAN": 97}, "elastic_constants_in_HSE06_GPa": {"C11": 169, "C12": 63, "C44": 81}, "band_gap_eV": {"HSE06": 1.14, "DD-r²SCAN": 1.13, "r²SCAN": 0.77}, "gap_under_pressure_meV_per_GPa": {"HSE06": -17.8, "DD-r²SCAN": -17.0, "r²SCAN": -17.7, "G₀W₀": -15.4}, "dipole_to_add_per_unit_charge_for_the_conduction_band_in_HSE06_eV": [-1.7, -1.7, -1.7, 0.0, 0.0, 0.0]}, "states": [{"charge": 2, "net_spin_μB": 0, "structure_in_HSE06": {"point_group_within_0.04_Å": "1", "in_words": "One C lies between the sites, with 4 Si at 1.79 to 1.95 Å. One Te has 3 Si at 2.57 to 2.59 Å, and lies on a site of Si, which in the perfect crystal has 4 neighbours at a mean 2.35 Å. The host's other largest moves are Si by 0.96 Å, Si by 0.54 Å, Si by 0.36 Å and Si by 0.33 Å.", "nearest_atoms_Å": ["Te -1.40 0.76 1.80", "C 1.40 -0.76 -1.80", "Si 3.16 -0.60 -2.09", "Si 0.42 -0.98 -0.17", "Si 1.03 -1.75 -3.42", "Si 1.12 1.01 -1.02", "Si -2.95 -0.58 3.35", "Si 0.00 2.32 3.30", "Si -2.92 2.33 0.41", "Si 4.29 -2.02 -0.71"]}, "elastic_dipole_eV": {"HSE06": [18.6, 11.1, 4.9, -3.4, 2.2, -3.1], "DD-r²SCAN": [19.1, 11.7, 5.2, -3.3, 2.1, -3.3], "r²SCAN": [18.8, 11.7, 5.3, -3.2, 2.0, -3.3]}, "relaxation_volume_Å3": {"HSE06": 18.9, "DD-r²SCAN": 19.4, "r²SCAN": 19.7}, "relaxation_volume_with_the_Fermi_level_at_the_conduction_band_Å3": {"HSE06": 13.2, "DD-r²SCAN": 14.0, "r²SCAN": 14.1}, "slopes_of_the_formation_energy": {"meV_per_%_of_biaxial_strain": {"(0 0 1)": {"HSE06": -260, "DD-r²SCAN": -269, "r²SCAN": -265}, "(0 1 0)": {"HSE06": -153, "DD-r²SCAN": -158, "r²SCAN": -155}, "(1 0 0)": {"HSE06": -22, "DD-r²SCAN": -29, "r²SCAN": -32}}, "meV_per_%_of_strain_under_uniaxial_stress": {"[1 1 0]": {"HSE06": -88, "DD-r²SCAN": -91, "r²SCAN": -90}, "[1 -1 0]": {"HSE06": -155, "DD-r²SCAN": -161, "r²SCAN": -159}, "[1 0 -1]": {"HSE06": -48, "DD-r²SCAN": -52, "r²SCAN": -52}, "[0 1 1]": {"HSE06": 26, "DD-r²SCAN": 21, "r²SCAN": 19}, "[1 0 1]": {"HSE06": -95, "DD-r²SCAN": -96, "r²SCAN": -94}, "[0 1 -1]": {"HSE06": -46, "DD-r²SCAN": -48, "r²SCAN": -49}}}}], "agreement_of_the_methods": "Each of the defect's volumes and slopes has 3 methods. Of the 11 that aren't close to zero, they agree on every sign, and their range is a median 4% of the largest size.", "series_in_HSE06": {"hydrostatic_pressure": {"volume_change_%": [-1.5, 0.0, 1.5], "pressure_GPa": [1.52, 0.0, -1.42], "band_gap_eV": [1.109, 1.136, 1.162], "charge_+2": {"change_in_formation_energy_meV": [175, 0, -173], "the_same_at_the_conduction_band_meV": [121, 0, -121], "mean_distance_from_C_to_its_4_nearest_Si_Å": [1.889, 1.896, 1.902], "mean_distance_from_Te_to_its_3_nearest_Si_Å": [2.571, 2.582, 2.592]}}, "biaxial_strain_on_(0 0 1)_unless_another_is_named": {"strain_%": [-2.0, -1.0, 0.0, 1.0, 2.0], "stress_GPa": [-3.92, -1.9, 0.0, 1.8, 3.49], "volume_change_per_unit_strain": 1.26, "band_gap_eV": [0.89, 1.015, 1.136, 0.965, 0.799], "rise_of_the_valence_top_beyond_its_mean_slope_meV": [97, 46, 0, 86, 169], "what_spin–orbit_coupling_would_add_to_that_rise_meV": [0, 0, 0, -14, -16], "charge_+2": {"plane": ["(1 0 0)", "(1 0 0)", null, "(0 0 1)", "(0 0 1)"], "change_in_formation_energy_meV": [210, 107, 0, -96, -209], "the_same_at_the_conduction_band_meV": [-282, -135, 0, -438, -883], "mean_distance_from_C_to_its_4_nearest_Si_Å": [1.884, 1.89, 1.896, 1.899, 1.902], "mean_distance_from_Te_to_its_3_nearest_Si_Å": [2.565, 2.573, 2.582, 2.59, 2.598]}}, "uniaxial_stress_along_[1 1 0]_unless_another_is_named": {"strain_%": [-1.0, 0.0, 1.0], "stress_GPa": [-1.76, 0.0, 1.7], "volume_change_per_unit_strain": 0.59, "band_gap_eV": [1.027, 1.136, 1.048], "rise_of_the_valence_top_beyond_its_mean_slope_meV": [74, 0, 40], "what_spin–orbit_coupling_would_add_to_that_rise_meV": [-13, 0, -5], "charge_+2": {"direction": ["[0 1 1]", null, "[1 -1 0]"], "change_in_formation_energy_meV": [116, 0, -86], "the_same_at_the_conduction_band_meV": [-102, 0, -262], "mean_distance_from_C_to_its_4_nearest_Si_Å": [1.891, 1.896, 1.896], "mean_distance_from_Te_to_its_3_nearest_Si_Å": [2.58, 2.582, 2.583]}}}, "run_times": ["r²SCAN relaxation and search for lower states of the perfect supercell, in the DFT code (256 atoms): 158 s on 16 vCPUs (AMD EPYC).", "r²SCAN relaxation, in the DFT code, 2 runs (257 atoms): 278 to 597 s each on 8 vCPUs (AMD EPYC 9755, Intel Xeon).", "HSE06 relaxation and search for lower states of the perfect supercell, in the DFT code (256 atoms): 30 s on one H200.", "HSE06 relaxation and search for lower states, in the DFT code (257 atoms): 58 s on one H100.", "HSE06 relaxations and searches for lower states under strain of the perfect supercell, in the DFT code, 2 runs (256 atoms): 59 to 105 s each on one H100.", "HSE06 relaxations and searches for lower states under strain of the perfect supercell, in the DFT code, 3 runs (256 atoms): 64 to 110 s each on one H200.", "HSE06 relaxations and searches for lower states under strain, in the DFT code (257 atoms): 292 s on one H100.", "DD-r²SCAN relaxation and search for lower states of the perfect supercell, in the DFT code (256 atoms): 47 s on one H200.", "DD-r²SCAN relaxation and search for lower states, in the DFT code (257 atoms): 56 s on one H100.", "r²SCAN relaxation and search for lower states, in the DFT code (257 atoms): 327 s on 16 vCPUs (AMD EPYC 9755)."]}